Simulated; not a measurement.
{"formula": "Y6Mg23Pt", "space_group": "Fm-3m", "property": "Bader charges", "method": {"name": "r²SCAN, with Bader's analysis of the density", "program": "our DFT code", "known_error": "In our tests on over 100 crystals, our DFT code's and VASP's mean charges of an element differed by 0.01 e in the median, and by about 0.3 e at most, in perchlorates, where our DFT code's match a calculation with all the electrons."}, "notes": ["Sites are numbered by element in the order of the structure's list, and are given only where an element's atoms differ by 0.05 e or more.", "A Bader charge is not an oxidation state: in a salt it's usually smaller, and in an alloy it also counts how the atoms share the space.", "Our own script averages the atoms' charges, and gives any maximum of the density on a bond between two like atoms of a non-metal or metalloid to those atoms.", "Electrons between the atoms, as in an electride, count as an atom's unless the density has a maximum there.", "The values leave out spin–orbit coupling."], "structure": {"cell": {"a": 14.318}, "sites": [["Y", "24e", 0.3041, 0, 0], ["Mg", "4a", 0, 0, 0], ["Mg", "24d", 0, 0.25, 0.25], ["Mg", "32f", 0.1206, 0.1206, 0.1206], ["Mg", "32f", 0.3298, 0.3298, 0.3298], ["Pt", "4b", 0.5, 0.5, 0.5]], "relaxed_in": "r²SCAN", "starting_structure": "a guess, made by putting other elements into another crystal's structure, and relaxing or resizing it with learned potentials"}, "values": {"mean_charges_e": {"Y": 1.42, "Mg": -0.25, "Pt": -2.82}, "charges_of_unlike_sites_e": {"Mg1": -1.62, "Mg2": -0.07, "Mg3": 0.65, "Mg4": -1.1}, "mean_basin_volumes_Å3": {"Y": 21.0, "Mg": 24.7, "Pt": 39.5}}, "ground_state": {"method": "r²SCAN", "program": "our DFT code", "energy_above_hull_meV_per_atom": 0, "magnetic_order": "none"}, "run_times": {"this_property": ["Our DFT code, r²SCAN single point with Bader charges (30 atoms, 5×5×5 k-mesh): 18 s on 16 vCPUs (AMD EPYC)."]}}